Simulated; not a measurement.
{"series": "C at the Σ9 (221)[1-10] symmetric tilt boundary of fcc metals", "what_changes": "the host", "about": "These values are gathered from the members' own records, and the series may have further members that aren't given here. A pair of members is compared in the methods that have both. The methods disagree on it if two put it in opposite orders, each by more than any stated margin, and it's otherwise too close to tell if one is within that margin. Signs are counted likewise. A percentage is null where the mean size is within the margin. Agreement between methods doesn't show that they're right.", "quantities": [{"quantity": "segregation energy, in eV: the guest's lowest form at the boundary less its lowest in the bulk, so negative where it's bound", "methods_and_checks": ["r²SCAN relaxations, from a learned potential's search, with the other methods as single points on those structures, scaled to their own lattices. They're at 0 K, with one guest in a small periodic cell. In our tests on 14 cases in metals, twice the area moved the lowest segregation energy by 0.04 eV on average (6% of the mean size, and at most 0.20 eV), and the change in the work of separation by 0.05 eV on average (5% of the mean size, and at most 0.39 eV). Harder searches on other potentials found a form over 0.05 eV lower, in the bulk or at the boundary, in none of 40 random cases, and on the faces in 1 of 40. This sort missed its lab check, of segregation energies in metals. Differences between guests' enthalpies in one metal were off by 0.43 eV, or 139% of their measured size. The median of three of our higher-energy boundaries stood for a polycrystal. Ours is the lowest site's energy at 0 K, while a measurement is made hot, and averages over many sites."], "members": [{"member": "Cu", "r²SCAN": -0.7, "PBEsol": -0.75, "RPBE": -0.42}, {"member": "Rh", "r²SCAN": -0.65, "PBEsol": -0.65, "RPBE": -0.5}, {"member": "Ir", "r²SCAN": -1.74, "PBEsol": -1.71, "RPBE": -1.52}], "agreement": {"margin": 0.05, "all methods": {"on_each_member's_sign": {"agree": 3, "disagree": 0}, "on_each_pair's_order": {"agree": 2, "disagree": 1}}, "PBEsol against r²SCAN": {"on_each_member's_sign": {"agree": 3, "disagree": 0}, "on_each_pair's_order": {"agree": 2, "disagree": 0, "too_close_to_tell": 1}, "mean_difference": -0.00667, "mean_absolute_difference_as_percent_of_the_mean_size": 2.6, "mean_absolute_difference_in_changes_between_members_as_percent_of_their_mean_size": 7.3}, "RPBE against r²SCAN": {"on_each_member's_sign": {"agree": 3, "disagree": 0}, "on_each_pair's_order": {"agree": 2, "disagree": 0, "too_close_to_tell": 1}, "mean_difference": 0.217, "mean_absolute_difference_as_percent_of_the_mean_size": 21.0, "mean_absolute_difference_in_changes_between_members_as_percent_of_their_mean_size": 11.9}}}, {"quantity": "change in the ideal work of separation, in eV for each guest, when the boundary is parted into two free faces, with the guest in its lowest form on or just under either face", "methods_and_checks": ["r²SCAN relaxations, from a learned potential's search, with the other methods as single points on those structures, scaled to their own lattices. They're at 0 K, with one guest in a small periodic cell. In our tests on 14 cases in metals, twice the area moved the lowest segregation energy by 0.04 eV on average (6% of the mean size, and at most 0.20 eV), and the change in the work of separation by 0.05 eV on average (5% of the mean size, and at most 0.39 eV). Harder searches on other potentials found a form over 0.05 eV lower, in the bulk or at the boundary, in none of 40 random cases, and on the faces in 1 of 40. This sort passed its lab check, of the sign of a guest's effect on cohesion in metals. Most of those measurements are loose, and the size of the change is unchecked."], "members": [{"member": "Cu", "r²SCAN": 0.23, "PBEsol": 0.29, "RPBE": 0.15}, {"member": "Rh", "note": "In r²SCAN, on the faces, the cell without the guest is magnetic, which may be an artefact.", "r²SCAN": -0.31, "PBEsol": -0.28, "RPBE": -0.32}, {"member": "Ir", "r²SCAN": -0.6, "PBEsol": -0.54, "RPBE": -0.58}], "agreement": {"margin": 0.05, "all methods": {"on_each_member's_sign": {"agree": 3, "disagree": 0}, "on_each_pair's_order": {"agree": 3, "disagree": 0}}, "PBEsol against r²SCAN": {"on_each_member's_sign": {"agree": 3, "disagree": 0}, "on_each_pair's_order": {"agree": 3, "disagree": 0}, "mean_difference": 0.05, "mean_absolute_difference_as_percent_of_the_mean_size": 13.2, "mean_absolute_difference_in_changes_between_members_as_percent_of_their_mean_size": 3.6}, "RPBE against r²SCAN": {"on_each_member's_sign": {"agree": 3, "disagree": 0}, "on_each_pair's_order": {"agree": 3, "disagree": 0}, "mean_difference": -0.0233, "mean_absolute_difference_as_percent_of_the_mean_size": 9.6, "mean_absolute_difference_in_changes_between_members_as_percent_of_their_mean_size": 12.0}}}]}